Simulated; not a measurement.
{"material": "amorphous Sr₃₇Al₂₁Si₂₁Ta₂₁ oxide", "family": "silicate, aluminate and oxynitride glasses", "design": {"Al": 21, "Mg": 0, "Sr": 37, "La": 0, "Y": 0, "Sc": 0, "Ta": 21, "Ti": 0, "nitrogen": 0}, "nominal_atomic_percent": {"Sr": 14.07, "Al": 7.99, "Si": 7.99, "Ta": 7.99, "O": 61.98}, "method": "One small cell of this glass, which a learned potential quenched from the melt. r²SCAN in the DFT code relaxed the atoms without spin, in a cell whose volume the potential had set, and HSE06 was run on the result. A gap lies between a cell's highest filled and lowest empty levels at Γ, so tail and defect states count. The formation energy is from the elements' crystals and O₂ and N₂ molecules, with no correction. The quench is many orders of magnitude faster than any real melt's, and the glass has no hydrogen or pores, so a deposited film may be denser or lighter. This composition may crystallise or unmix when it is really melted.", "check_against_measurements": "None of these values has been checked against measurements.", "atoms_in_the_cell": {"Al": 6, "O": 49, "Si": 7, "Sr": 11, "Ta": 6}, "shows_crystalline_order": false, "formation_energy_ev_per_atom": -3.145, "r2scan_gap_ev": 3.998, "hse06_gap_ev": 5.14, "relaxation": {"converged": true, "steps": 8, "energy_change_ev": -0.183, "largest_force_left_ev_per_angstrom": 0.022}, "structure_from_the_learned_potential": {"cubic_cell_side_angstrom": 10.555, "positions_angstrom": {"Al": [[6.685, 3.837, 7.829], [8.963, 4.514, 10.26], [0.908, 4.475, 0.438], [9.832, 2.401, 4.749], [3.661, 3.6, 5.043], [6.607, 4.78, 1.899]], "O": [[2.626, 4.994, 0.078], [2.411, 0.619, 6.792], [6.741, 5.412, 3.586], [7.088, 3.212, 2.489], [5.763, 2.303, 7.832], [5.347, 3.244, 4.78], [5.259, 7.839, 8.133], [6.051, 8.0, 3.486], [1.052, 4.42, 2.223], [4.47, 10.404, 8.376], [10.054, 8.114, 1.658], [0.256, 2.12, 3.329], [8.027, 3.809, 8.96], [10.528, 1.835, 6.242], [6.813, 1.257, 10.523], [2.616, 7.84, 8.564], [1.028, 4.032, 7.565], [4.757, 0.736, 1.606], [3.313, 2.893, 6.648], [3.247, 5.301, 5.268], [1.709, 9.072, 2.962], [7.459, 4.087, 6.287], [0.739, 6.587, 4.687], [2.553, 2.154, 9.246], [10.116, 3.238, 0.286], [8.311, 7.178, 4.662], [8.72, 8.974, 9.39], [2.728, 2.964, 3.748], [3.094, 8.177, 5.116], [2.039, 2.183, 1.308], [0.321, 1.092, 8.891], [5.597, 9.334, 0.059], [2.525, 9.96, 10.242], [5.685, 5.29, 8.031], [4.142, 7.194, 0.131], [4.999, 4.887, 1.203], [5.115, 0.323, 5.519], [7.221, 10.176, 1.966], [5.949, 6.706, 5.816], [7.752, 7.071, 7.746], [8.213, 9.718, 6.911], [10.188, 7.938, 7.427], [3.149, 6.381, 2.429], [10.375, 5.663, 10.226], [9.245, 4.062, 4.471], [9.887, 9.988, 3.63], [8.144, 1.755, 4.57], [7.902, 5.393, 0.896], [0.246, 0.0, 1.122]], "Si": [[8.698, 8.482, 7.831], [6.172, 6.739, 7.422], [0.214, 9.393, 2.401], [6.081, 0.128, 0.9], [6.751, 6.882, 4.392], [1.52, 2.921, 2.713], [3.71, 5.894, 0.968]], "Sr": [[7.628, 9.835, 4.541], [3.073, 5.472, 7.926], [4.14, 9.693, 3.383], [9.634, 5.597, 6.516], [9.701, 5.978, 2.925], [8.257, 1.033, 8.579], [4.531, 2.606, 0.122], [0.86, 9.363, 5.671], [8.793, 1.524, 1.824], [0.5, 8.043, 9.851], [7.604, 8.043, 0.779]], "Ta": [[1.411, 2.203, 7.51], [1.484, 0.925, 10.429], [7.185, 3.442, 4.487], [4.049, 8.74, 9.361], [4.382, 1.113, 6.983], [2.519, 6.709, 4.232]]}}, "structure_relaxed_by_dft": {"cubic_cell_side_angstrom": 10.555, "positions_angstrom": {"Al": [[6.672, 3.849, 7.82], [8.966, 4.51, 10.256], [0.91, 4.452, 0.422], [9.84, 2.424, 4.719], [3.666, 3.595, 5.026], [6.62, 4.782, 1.908]], "O": [[2.629, 4.991, 0.061], [2.429, 0.616, 6.765], [6.735, 5.424, 3.596], [7.096, 3.215, 2.495], [5.735, 2.329, 7.815], [5.362, 3.234, 4.791], [5.311, 7.84, 8.189], [6.029, 8.013, 3.507], [1.046, 4.422, 2.209], [4.495, 10.381, 8.36], [10.01, 8.122, 1.677], [0.261, 2.126, 3.301], [7.995, 3.823, 8.971], [0.034, 1.89, 6.199], [6.79, 1.265, 10.554], [2.625, 7.877, 8.583], [1.067, 4.024, 7.642], [4.769, 0.777, 1.661], [3.271, 2.893, 6.623], [3.254, 5.301, 5.257], [1.688, 8.982, 2.978], [7.453, 4.135, 6.282], [0.746, 6.608, 4.686], [2.593, 2.08, 9.22], [10.116, 3.219, 0.266], [8.3, 7.188, 4.674], [8.725, 8.95, 9.384], [2.736, 2.964, 3.721], [3.085, 8.15, 5.117], [2.033, 2.197, 1.274], [0.321, 1.072, 8.873], [5.565, 9.373, 0.108], [2.562, 9.988, 10.241], [5.661, 5.295, 8.028], [4.113, 7.206, 0.127], [5.023, 4.91, 1.183], [5.078, 0.355, 5.531], [7.22, 10.189, 1.993], [5.943, 6.731, 5.836], [7.77, 7.041, 7.742], [8.251, 9.673, 6.896], [10.203, 7.895, 7.444], [3.145, 6.369, 2.41], [10.381, 5.654, 10.227], [9.238, 4.075, 4.456], [9.901, 10.0, 3.636], [8.15, 1.776, 4.573], [7.925, 5.392, 0.918], [0.297, 10.533, 1.127]], "Si": [[8.723, 8.454, 7.833], [6.19, 6.732, 7.433], [0.211, 9.371, 2.42], [6.074, 0.15, 0.953], [6.74, 6.895, 4.408], [1.523, 2.925, 2.685], [3.711, 5.891, 0.956]], "Sr": [[7.631, 9.824, 4.519], [3.057, 5.511, 7.899], [4.1, 9.726, 3.394], [9.608, 5.602, 6.468], [9.7, 5.981, 2.916], [8.151, 0.959, 8.57], [4.561, 2.603, 0.149], [0.839, 9.333, 5.669], [8.804, 1.521, 1.794], [0.494, 8.022, 9.882], [7.572, 8.05, 0.797]], "Ta": [[1.415, 2.2, 7.509], [1.483, 0.922, 10.412], [7.194, 3.456, 4.482], [4.08, 8.741, 9.36], [4.357, 1.106, 6.998], [2.516, 6.701, 4.216]]}}, "run_times": ["a learned potential's quench at 7 K/ps in LAMMPS, 4 melts to a run, 4 runs (400 to 402 atoms): 3,034 to 3,207 s each on 4 vCPUs (AMD EPYC).", "a learned potential's quench of 6 small cells in LAMMPS (79 atoms): 214 s on 4 vCPUs (AMD EPYC).", "r²SCAN relaxation, 6 runs (76 to 84 atoms): 31 to 69 s each on 16 vCPUs (AMD EPYC, Intel Xeon).", "r²SCAN single point, 6 runs (76 to 84 atoms): 6 to 16 s each on 16 vCPUs (AMD EPYC, Intel Xeon).", "HSE06 single point, 6 runs (76 to 84 atoms): 13 to 59 s each on 16 vCPUs (AMD EPYC, Intel Xeon)."]}